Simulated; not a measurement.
{"formula": "La3Cu2In9", "space_group": "Immm", "property": "plasma frequency and Fermi velocity", "method": {"name": "r²SCAN", "program": "The DFT code and BoltzTraP2 26.3.1", "known_error": "In our tests on 28 metals, its plasma frequencies missed the measured ones by 13% in the median and were mostly too high, most of all in the magnets Fe and FeSn, at 1.7 and 2.6 times the measured."}, "notes": ["BoltzTraP2 interpolated the bands from 2106 irreducible k-points. The sums over the Fermi surface are at 300 K, without spin–orbit coupling. The plasma frequency is Drude's, unscreened. All electrons are taken to have one mean free path λ, which isn't calculated. Correlations that make electrons heavier are left out."], "structure": {"cell": {"a": 4.666, "b": 11.147, "c": 13.338}, "sites": [["La", "2a", 0, 0, 0], ["La", "4i", 0, 0, 0.3204], ["Cu", "4h", 0, 0.2143, 0.5], ["In", "2d", 0.5, 0, 0.5], ["In", "8l", 0, 0.2787, 0.1266], ["In", "8l", 0, 0.3705, 0.3417]], "relaxed_in": "r²SCAN", "starting_structure": "a guess, made by putting other elements into a known structure and scaling its cell"}, "values": {"plasma_frequency_eV": 3.4, "rms_fermi_velocity_1e5_m_per_s": 4.97, "resistivity_times_mean_free_path_1e-16_ohm_m2": 23.2, "lowest_plasma_frequency_eV": 2.59, "highest_plasma_frequency_eV": 3.81, "resistivity_times_mean_free_path_along_best_axis_1e-16_ohm_m2": 18.5, "resistivity_times_mean_free_path_along_worst_axis_1e-16_ohm_m2": 37.0}, "ground_state": {"method": "r²SCAN", "program": "dft", "energy_above_hull_meV_per_atom": 62, "magnetic_order": "none"}, "notes_on_the_results": {"notes": ["The plasma frequency is 3.81 eV along b, 3.67 along a and 2.59 along c, with a root mean square of 3.40. On their own k-mesh, these sums have 0.44 states per eV and atom at the Fermi level.", "The resistivity times λ is 18.5 × 10⁻¹⁶ Ω m² along b, 20.8 along a and 37.0 along c, with a harmonic mean of 23.2."]}, "run_times": {"this_property": ["r²SCAN single point with band energies, 10 runs (14 atoms, 135 k-points): from 8 s (bands at 54 k-points) to 82 s (bands at 320 k-points) on 16 vCPUs, summing to 7.7 min.", "BoltzTraP2, band interpolation and Boltzmann transport, 5 runs (14 atoms, 6 bands): from 3 s (54 irreducible k-points) to 27 s (2,106 irreducible k-points) on 4 vCPUs (AMD EPYC), summing to 42 s.", "Together these used 2.1 vCPU-hours."]}}